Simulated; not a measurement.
{"formula": "Cu3Si", "space_group": "Cmcm", "property": "Bader charges", "method": {"name": "r²SCAN, with Bader's analysis of the density", "program": "our DFT code", "known_error": "In our tests on over 100 crystals, our DFT code's and VASP's mean charges of an element differed by 0.01 e in the median, and by about 0.3 e at most, in perchlorates, where our DFT code's match a calculation with all the electrons."}, "notes": ["A Bader charge is not an oxidation state: in a salt it's usually smaller, and in an alloy it also counts how the atoms share the space.", "Our own script averages the atoms' charges, and gives any maximum of the density on a bond between two like atoms of a non-metal or metalloid to those atoms.", "Electrons between the atoms, as in an electride, count as an atom's unless the density has a maximum there."], "values": {"mean_charges_e": {"Cu": -0.01, "Si": 0.02}, "mean_basin_volumes_Å3": {"Cu": 11.1, "Si": 13.3}}, "structure": {"cell": {"a": 5.134, "b": 35.499, "c": 4.088}, "sites": [["Cu", "4c", 0, 0.0422, 0.25], ["Cu", "4c", 0, 0.1681, 0.25], ["Cu", "4c", 0, 0.2932, 0.25], ["Cu", "4c", 0, 0.418, 0.25], ["Cu", "8g", 0.2487, 0.1041, 0.25], ["Cu", "8g", 0.2492, 0.4791, 0.25], ["Cu", "8g", 0.2494, 0.2292, 0.25], ["Cu", "8g", 0.2496, 0.3542, 0.25], ["Si", "4c", 0, 0.5415, 0.25], ["Si", "4c", 0, 0.6651, 0.25], ["Si", "4c", 0, 0.79, 0.25], ["Si", "4c", 0, 0.9151, 0.25]], "relaxed_in": "r²SCAN", "starting_structure": "a guess, made by putting other elements into another crystal's structure, and relaxing or resizing it with learned potentials"}, "ground_state": {"method": "r²SCAN", "program": "our DFT code", "energy_above_hull_meV_per_atom": 15, "magnetic_order": "none"}, "run_times": {"this_property": ["Our DFT code, r²SCAN single point with Bader charges (32 atoms, 224 k-points): 74 s on 16 vCPUs (AMD EPYC)."]}}